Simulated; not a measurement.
{"property": "nucleation of a metal on a surface: a small cluster, flat against heaped", "metal": "Pt", "atoms": 6, "substrate": "a free monolayer of MoS₂, with one top S in 16 missing", "series": ["Pt clusters on a free monolayer of MoS₂, with one top S in 16 missing, by the number of atoms", "Clusters of 6 atoms on a free monolayer of MoS₂, with one top S in 16 missing, by the metal", "Clusters of 6 Pt atoms, by the substrate"], "slab": "The sheet has the bulk crystal's lattice, and one atom is held so that it can't drift. Its cell has 47 atoms.", "method": "Plane-wave PAW DFT, with a dipole correction, a 2×2 k-mesh and 0.03 eV of Gaussian smearing, from which the energies are extrapolated to none. r²SCAN+rVV10 (cutoff 570 eV) chose the structures. PBEsol (420 eV) and rev-vdW-DF2 (420 eV) relaxed those again wherever they give a value, with no wider search. All are on r²SCAN+rVV10's lattice. HSE06+D3(BJ) (420 eV) gives single points on r²SCAN+rVV10's structures. In the DFT code each final energy had a search for lower electronic states with collinear spins, which doesn't try every magnetic order. There is no spin–orbit, zero-point or thermal term, and no vibrations were calculated. The free atom is in each method's lowest state, which needn't be the real atom's.", "search": "The learned potentials PET-MAD-S v1.6.0 and PET-OMat-S v1.0.0 (with D3) and a third one relaxed 490 random, grown and altered starts, and any that split or came within 4.3 Å of its periodic image was dropped. r²SCAN+rVV10 at 450 eV on a 1×1 k-mesh shifted off Γ began to relax 22 of their low structures, and went on with 8, of which 3 had the full settings. A potential also chose some of the relaxations' steps, but every structure here ends on DFT's own forces (at most 0.06 eV/Å, or 0.08 in the other relaxed methods).", "definitions": "A cluster is heaped if an atom sits on top of others, or stands over 1.2 Å above one and clearly further from the slab, so an upright one counts. Any other is called flat, and can be tilted, puckered or even three-dimensional. Either may be a saddle. One under which a bond of the slab has parted counts apart, as reacted. Reactions, alloying and defects weren't searched for. But for their difference, the energies are of the lower of flat and heaped, and a positive binding is a gain.", "known_errors": "This method missed our own marks against measurements. In r²SCAN+rVV10, dimers' binding on metals had a median error of 47% (0.09 eV; always guessing the measured median gives 34%), too strong in 6 of 14, with the right sign in 10 of 11 changes over 0.1 eV. Lone atoms' binding, nearly all on metals, had a median error of 26% (0.53 eV; always guessing the measured median gives 15%), too strong in 21 of 26, with the right sign in 48 of 62 changes over 0.1 eV. Whether the flat cluster of six is the lower gave the observed wetting in 50 of 59 pairs, and wrongly said 'wets' in 9 and 'does not wet' in 0, while guessing that metals alone are wetted gets 50. No nitride, silica or passivated face was among these. A search of twice the effort from another seed, on 25 random pairs of this sort, ended over 0.1 eV lower for 8 of 129 structures and as much higher for 1 (by at most 1.2 eV, or 11% of that one's binding against free atoms). It found 6 forms that the first hadn't, and missed 3. With a denser mesh (and a metal one layer thicker) or a wider sheet, the binding per atom of 12 clusters of four against free atoms moved by at most 0.09 eV (2%). Heaped less flat moved by at most 0.11 eV (10% of its mean size), but for one case whose new search missed the lowest heap, by 2.0 eV.", "doubts": ["The lone adatom sits in the cell's one vacancy, so a binding against lone adatoms or smaller clusters sets one cluster on one vacancy against parts that each have their own. It's far weaker than the binding of an atom that arrives over the perfect sheet, and a negative value doesn't mean that the atoms repel.", "Some of these results are doubtful; see the notes after them."], "note": "Its flat form's atoms differ in height by 2.0 Å, so that form isn't a level layer.", "energies_eV": {"heaped less flat, for the whole cluster (positive if flat is lower)": {"r²SCAN+rVV10": -2.07, "PBEsol": -2.01, "rev-vdW-DF2": -1.91, "HSE06+D3(BJ)": -2.23}, "binding per atom, against lone adatoms": {"r²SCAN+rVV10": -1.12, "PBEsol": -1.1, "rev-vdW-DF2": -1.12, "HSE06+D3(BJ)": -1.36}, "binding of the last atom, against a lone adatom": {"r²SCAN+rVV10": -1.03, "PBEsol": -0.97, "rev-vdW-DF2": -1.04}, "energy per atom over the bulk metal": {"r²SCAN+rVV10": 1.42, "PBEsol": 1.39, "rev-vdW-DF2": 1.33}, "binding per atom, against free atoms": {"r²SCAN+rVV10": 4.69, "PBEsol": 5.02, "rev-vdW-DF2": 4.58, "HSE06+D3(BJ)": 4.47}, "binding against two clusters, of 4 and 2 atoms": {"r²SCAN+rVV10": 0.25, "PBEsol": -0.16, "rev-vdW-DF2": 0.09, "HSE06+D3(BJ)": 0.2}, "binding against two clusters, of 3 and 3 atoms": {"r²SCAN+rVV10": 0.31, "PBEsol": -0.43, "rev-vdW-DF2": 0.36}}, "agreement_on_the_sign": {"heaped less flat, for the whole cluster (positive if flat is lower)": "all 4 methods agree", "binding per atom, against lone adatoms": "all 4 methods agree"}, "structures_in_r²SCAN+rVV10": {"surface_cell_ang": [[12.69, 0.0], [-6.35, 10.99]], "flat": {"shape": "three-dimensional", "raised_atoms": 0, "distances_between_neighbours_ang": [2.51, 2.53, 2.55, 2.55, 2.57, 2.58, 2.61, 2.69], "each_atom's_nearest_in_the_slab_ang": ["S 2.23", "S 2.44", "Mo 2.60, Mo 2.60, Mo 2.61", "S 2.22", "S 2.22", "S 2.37"], "heights_over_the_clean_slab's_highest_atom_but_H_ang": [2.05, 2.05, 0.21, 2.17, 2.11, 1.94], "largest_move_of_a_slab_atom_but_H_ang": 0.13, "bader_charge_e": -0.32, "atoms'_Hirshfeld_moments_muB": [0.5, 0.1, 0.0, 0.8, 0.1, 0.3], "moment_of_the_cell_muB": 2.0, "highest_filled_and_lowest_empty_level_on_the_mesh_from_the_vacuum_eV": [-5.37, -4.97], "binding_within_the_cluster_lifted_off_and_frozen_eV": 17.7, "binding_of_that_frozen_cluster_to_the_slab_eV": 8.38, "distance_to_its_periodic_image_ang": 7.0, "atoms_from_its_middle_ang": ["Pt 0.15 0.66 0.29", "Pt -0.08 -1.85 0.29", "Pt -1.85 -2.14 -1.54", "Pt 2.72 0.75 0.41", "Pt 1.34 2.89 0.36", "Pt -2.28 -0.31 0.18"], "nearest_slab_atoms_ang": ["S 1.32 3.43 -1.80", "S 2.97 0.61 -1.79", "S -0.24 0.63 -1.90", "S -3.36 0.56 -1.74", "S 1.27 -2.15 -1.71", "Mo -0.23 -1.24 -3.37", "Mo -3.46 -1.22 -3.37", "Mo -1.83 -3.99 -3.39", "S -3.39 -4.82 -1.80", "S -4.98 -2.14 -1.79", "S -0.28 -4.84 -1.79", "S -1.84 -2.13 -4.89"]}, "heaped": {"shape": "three-dimensional", "raised_atoms": 1, "distances_between_neighbours_ang": [2.55, 2.55, 2.59, 2.6, 2.62, 2.62, 2.66, 2.68, 2.69, 2.7, 3.0, 3.2], "each_atom's_nearest_in_the_slab_ang": ["Mo 2.56, Mo 2.59, Mo 2.60", "S 2.28", "S 2.27", "S 4.74", "S 2.25", "S 2.26"], "heights_over_the_clean_slab's_highest_atom_but_H_ang": [0.2, 1.96, 1.98, 3.64, 1.99, 1.98], "largest_move_of_a_slab_atom_but_H_ang": 0.15, "bader_charge_e": -0.23, "atoms'_Hirshfeld_moments_muB": [0.0, -0.4, 0.4, 0.0, 0.4, -0.4], "moment_of_the_cell_muB": 0.0, "highest_filled_and_lowest_empty_level_on_the_mesh_from_the_vacuum_eV": [-5.08, -4.43], "binding_within_the_cluster_lifted_off_and_frozen_eV": 19.06, "binding_of_that_frozen_cluster_to_the_slab_eV": 9.08, "distance_to_its_periodic_image_ang": 8.7, "atoms_from_its_middle_ang": ["Pt 0.00 0.03 -1.76", "Pt -1.94 -0.39 0.01", "Pt 0.67 -1.87 0.02", "Pt 0.03 0.05 1.68", "Pt 2.01 0.30 0.03", "Pt -0.77 1.88 0.02"], "nearest_slab_atoms_ang": ["S 3.11 0.06 -1.92", "S -1.50 2.73 -1.94", "S 1.50 -2.72 -1.91", "S -3.10 -0.07 -1.93", "Mo -1.60 0.93 -3.54", "Mo 1.61 0.96 -3.57", "Mo -0.02 -1.85 -3.56", "S -1.59 -2.76 -1.99", "S 1.60 2.76 -1.99", "S -0.01 0.01 -5.07"]}}, "states_in_HSE06+D3(BJ)": {"flat": {"moment_of_the_cell_muB": 4.0, "highest_filled_and_lowest_empty_level_on_the_mesh_from_the_vacuum_eV": [-5.36, -4.63]}, "heaped": {"moment_of_the_cell_muB": 0.0, "highest_filled_and_lowest_empty_level_on_the_mesh_from_the_vacuum_eV": [-5.35, -3.97]}, "clean slab": {"band_edges_from_the_vacuum_on_a_3x3_mesh_through_Gamma_eV": [-6.25, -4.62]}, "D3's_part_of_heaped_less_flat_which_can_jump_with_coordination_eV": 0.14}, "lone_adatom": {"binding_against_the_free_atom_eV": {"r²SCAN+rVV10": 5.81, "PBEsol": 6.13, "rev-vdW-DF2": 5.7, "HSE06+D3(BJ)": 5.83}, "in_r²SCAN+rVV10": {"each_atom's_nearest_in_the_slab_ang": ["Mo 2.61, Mo 2.61, Mo 2.61"], "heights_over_the_clean_slab's_highest_atom_but_H_ang": [0.23], "largest_move_of_a_slab_atom_but_H_ang": 0.1, "bader_charge_e": -0.4, "atoms'_Hirshfeld_moments_muB": [0.0], "moment_of_the_cell_muB": 0.0, "highest_filled_and_lowest_empty_level_on_the_mesh_from_the_vacuum_eV": [-5.87, -4.34]}}, "free_atom's_unpaired_electrons": {"r²SCAN+rVV10": 2.0, "PBEsol": 2.0, "rev-vdW-DF2": 2.0, "HSE06+D3(BJ)": 2.0}, "bulk_metal_cohesive_energy_eV": {"r²SCAN+rVV10": 6.11, "PBEsol": 6.41, "rev-vdW-DF2": 5.9}, "clean_slab_in_r²SCAN+rVV10": {"band_edges_from_the_vacuum_on_a_3x3_mesh_through_Gamma_eV": [-6.02, -4.85]}, "other_runs": "Those of the lone adatom, the clean slab and the other references are in this pair's record of two atoms, and each smaller cluster's in its own.", "notes_on_the_results": {"doubts": ["The program questioned the state or energy of the free atom in PBEsol (fractionally_occupied_shell) and the free atom in rev-vdW-DF2 (fractionally_occupied_shell)."]}, "run_times": ["relaxations with a learned potential, and not DFT, 5 runs (53 atoms): 1 to 23 s each on one shared H100.", "search for a cluster's structures on the learned potential PET-MAD-S v1.6.0 (53 atoms): 343 s on 8 vCPUs (AMD EPYC).", "search for a cluster's structures on the learned potential PET-OMat-S v1.0.0 (53 atoms): 327 s on 8 vCPUs (AMD EPYC).", "r²SCAN+rVV10 points of a first look at a cluster, in the DFT code, 10 runs (53 atoms): 56 to 161 s each on 8 vCPUs (AMD EPYC, Intel Xeon).", "r²SCAN+rVV10 points of a first look at a cluster (first steps chosen on PET-OMat-S v1.0.0, corrected to them), in the DFT code, 7 runs (53 atoms): 57 to 160 s each on 8 vCPUs (AMD EPYC, Intel Xeon).", "r²SCAN+rVV10 points of a first look at a cluster (first steps chosen on PET-MAD-S v1.6.0, corrected to them), in the DFT code, 5 runs (53 atoms): 92 to 205 s each on 8 vCPUs (AMD EPYC, Intel Xeon).", "r²SCAN+rVV10 points that relax a cluster, in the DFT code, 5 runs (53 atoms): 31 to 432 s each on 8 vCPUs (AMD EPYC, Intel Xeon).", "r²SCAN+rVV10 points that relax a cluster (first steps chosen on PET-MAD-S v1.6.0, corrected to them), in the DFT code, 2 runs (53 atoms): 183 to 246 s each on 8 vCPUs (AMD EPYC, Intel Xeon).", "r²SCAN+rVV10 points that relax a cluster (first steps chosen on PET-OMat-S v1.0.0, corrected to them), in the DFT code (53 atoms): 56 s on 8 vCPUs (AMD EPYC).", "r²SCAN+rVV10 points that relax a cluster, with the search for lower states (first steps chosen on PET-MAD-S v1.6.0, corrected to them), in the DFT code (53 atoms): 549 s on 16 vCPUs (AMD EPYC).", "r²SCAN+rVV10 points that relax a cluster, with the search for lower states, in the DFT code (53 atoms): 739 s on 16 vCPUs (AMD EPYC 9755).", "r²SCAN+rVV10 points that relax a cluster, with the search for lower states (first steps chosen on PET-OMat-S v1.0.0, corrected to them), in the DFT code (53 atoms): 1,042 s on 16 vCPUs (AMD EPYC 9R45).", "PBEsol points that relax a cluster, with the search for lower states (first steps chosen on PET-MAD-S v1.6.0, corrected to them), in the DFT code (53 atoms): 276 s on 16 vCPUs (Intel Xeon 6975P-C).", "rev-vdW-DF2 points that relax a cluster, with the search for lower states (first steps chosen on PET-MAD-S v1.6.0, corrected to them), in the DFT code (53 atoms): 313 s on 16 vCPUs (Intel Xeon).", "HSE06+D3(BJ) single point of a cluster on its slab, with the search for lower states, in the DFT code, 2 runs (53 atoms): 1,120 to 1,880 s each on 32 vCPUs (AMD EPYC 9755).", "r²SCAN+rVV10 single points of a cluster lifted off its slab, with the search for lower states, in the DFT code, 2 runs (6 atoms): 772 to 994 s each on 8 vCPUs (AMD EPYC 9755).", "PBEsol points that relax a cluster, with the search for lower states (first steps chosen on PET-OMat-S v1.0.0, corrected to them), in the DFT code (53 atoms): 150 s on 16 vCPUs (AMD EPYC).", "rev-vdW-DF2 points that relax a cluster, with the search for lower states (first steps chosen on PET-OMat-S v1.0.0, corrected to them), in the DFT code (53 atoms): 335 s on 16 vCPUs (Intel Xeon 6975P-C)."]}